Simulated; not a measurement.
{"subject": "A substitution in water: the Si–O bond of Si(OSiH₃)₂(OH)–OH, attacked in water by OH⁻, with 3 further water molecules", "context": "The cluster is a free molecule that stands for one site of SiO₂, with no lattice to hold it. The etchant is met in TMAH, KOH and ammonia baths. Clusters and etchants are crossed systematically, so this needn't be a workable etch, and one step's rate isn't a film's etch rate.", "cluster_smiles": "O[Si:1](O[SiH3])(O[SiH3])[OH:2]", "etchant_smiles": "[OH-:3]", "numbered_atoms": "1 is the centre, 2 leaves it, and 3 or an atom like it attacks. Protons on N, O, S and halogens are free to move, so the names are of the starting forms.", "total_charge": -1, "method": {"search": "A learned potential (OrbMol-v2), with a correction for the solvent that we fitted to DFT, searched at random for the complexes, intermediates and saddles, with protons passing directly or by way of the other molecules. It kept only paths on which the named etchant breaks the named bond, though a water may bind the centre too, and which leave the cluster's other bonds whole. So an attack by another of the molecules, on another bond or on a capping group may be faster. Most of that search ran on a quicker network that we taught to copy the potential, which then refined the lowest. All structures are closed shells, so no path by way of radicals, or of the solid's own electrons and holes, was searched.", "structures_and_vibrations": "B3LYP-D4 in PySCF, in a C-PCM continuum of water with SMD's radii (but at least 2 Å for metals), then converged the lowest candidates, followed each saddle downhill to both its ends by relaxations in short steps, and gave the vibrations, by differences of its forces. Its basis is def2-SVP on H to F, and def2-TZVP on heavier atoms without the main groups' f functions, with diffuse functions on N, chalcogens and halogens. Every structure, vibration and energy here is from DFT or beyond. ", "energies": "Final energies are single points by PySCF, in the def2-TZVPD basis with density fitting, in SMD's continuum of water at 25 °C, with SMD18's radii for Br and I and at least 2 Å for each metal. Elements past Kr have def2's scalar-relativistic core potentials, and there is no other relativity, no spin–orbit coupling and no counterpoise correction. The second continuum is C-PCM, with 1.2 times the van der Waals radii (1.32 Å for H, and at least 2.4 Å for metals) and no surface tensions. The values in a vacuum are on the same structures. There most ions with two or more negative charges don't bind their last electrons, which only the basis holds in.", "charges_and_bond_orders": "Charges, Wiberg's bond orders (both in intrinsic atomic orbitals) and frontier levels are ωB97M-V's in SMD. Atoms are numbered by their lines in that point's own structure, and angles are in degrees.", "free_energies": "A free energy adds to each method's energy the zero-point and thermal terms of a rigid rotor and harmonic oscillator, with Grimme's free-rotor entropy for soft modes, at 1 mol/L. Each state is the lowest arrangement that was found for it, with no symmetry number or entropy of conformers, so values are for one bond. Changes of conformer and of hydrogen bonds, the moves of protons away from an intermediate's centre or within the reactants' and products' complexes, and a metal's uptake of water are all taken to be fast.", "barriers_and_rates": "The barrier is the largest rise in free energy along the path, from the separate reactants, their complex, or any intermediate that is reached before that rise's top. B3LYP-D4, with estimated thermal terms, judges which minima off the path are so reached. But where such a minimum seemed deep enough to raise the barrier, and its way in lay within about 30 kJ/mol of that top, ωB97M-V at 25 °C settles it for all methods. Every method's barrier is along the path that is lowest by ωB97M-V, which needn't be its own lowest. Rates are Eyring's, with no tunnelling or recrossing. The continuum is that of pure water at 25 °C at every temperature, which is a rough stand-in for a hot or concentrated bath, and its own entropy is counted in the energy. Bringing molecules together costs a gas's entropy here, so a barrier from the separate reactants probably grows too fast with temperature, by roughly 15 kJ/mol in 100 K, and these rates give no reliable activation energy."}, "known_errors": "These calculations missed their check against measurements, in every method. On 31 measured rates of molecules in water, ωB97M-V's barriers are 13 kJ/mol (17%) off on average, which is over a hundredfold in rate. It orders 49 of 53 clearly different pairs of molecules' rates rightly, but its differences are about as far off as the measured ones are large. Against 19 etch rates of Si, Ge and their compounds, each taken as one site's barrier, it's 27 kJ/mol (30%) off, and orders only 16 of 21 clear pairs rightly, so it doesn't predict selectivities. Its 22 activation energies are 30 kJ/mol (51%) too low on average. No molecule tested an oxidation, fluoride's attack on Si, or any bond of Si or Ge but Si–O, and nothing tested HfO₂, ZrO₂, a low-k film or any III–V compound but AlN. For Si–O bonds, ωB97M-V's barriers are 13 kJ/mol (19%) too high on average for four methylsiloxanes with H₃O⁺ and OH⁻, but 30 (30%) too low against six etch rates of silica. Water's own path also runs in such a bath, so a barrier above water's doesn't mean that this etchant slows the step. In our own tests, three new searches in place of the one, with an earlier and less thorough way of following them up, moved 102 barriers by 4 kJ/mol (6%) on average, 13 of them by over 10, and by at most 26. Converging and vibrating the structures again in a triple-zeta basis on every atom moved 21 smaller cases' barriers by 1.2 kJ/mol (1.4%) on average, and by at most 4. The forces leave out the grid's response. Adding it, on a finer grid, moved 34 structures' free energies by 0.3 kJ/mol on average (0.4% of a typical barrier), and by at most 3.", "separate_reactants": {"about": "The zero of every level is the cluster alone at 1 mol/L, and the etchant together with its waters at 1 mol/L, each in the continuum.", "cluster": {"centre": "Si2", "centre's_charge": 1.96, "centre's_neighbours": [{"atoms": "Si2–O3", "group": "OH, which leaves", "length_ang": 1.636, "bond_order": 0.75, "charge": -0.91, "hydrogen_bonds_accepted": 0}, {"atoms": "Si2–O1", "group": "OH", "length_ang": 1.633, "bond_order": 0.76, "charge": -0.91, "hydrogen_bonds_accepted": 0, "angle_from_the_leaving_atom": 113}, {"atoms": "Si2–O4", "group": "O(Si)", "length_ang": 1.619, "bond_order": 0.72, "charge": -1.02, "hydrogen_bonds_accepted": 0, "angle_from_the_leaving_atom": 106}, {"atoms": "Si2–O6", "group": "O(Si)", "length_ang": 1.619, "bond_order": 0.73, "charge": -1.02, "hydrogen_bonds_accepted": 0, "angle_from_the_leaving_atom": 112}], "highest_filled_eV": -11.099, "lowest_empty_eV": 0.637, "imaginary_modes_counted_as_real_per_cm": ["16i"]}, "etchant_with_its_waters": {"molecules": "OH⁻ + 3 H₂O", "highest_filled_eV": -9.85}}, "mechanism": "associative: the centre takes a new group, and the bond breaks afterwards", "lowest_path_found": [{"point": "the reactants' complex", "molecules": "Si₃H₇O₄⁻ + 4 H₂O", "free_energy_at_25_C_kJ_per_mol": {"ωB97M-V": -14.3, "PBE0-D3(BJ)": -16.4, "r²SCAN-D4": -20.3, "LC-ωPBE-D3(BJ)": -8.6, "ωB97M-V in C-PCM": -16.4}, "energy_without_thermal_terms_by_ωB97M-V_kJ_per_mol": -94.8, "centre": "Si2", "centre's_charge": 1.87, "centre's_neighbours": [{"atoms": "Si2–O7", "group": "OH, which leaves", "length_ang": 1.65, "bond_order": 0.73, "charge": -0.95, "hydrogen_bonds_accepted": 0}, {"atoms": "Si2–O1", "group": "O", "length_ang": 1.582, "bond_order": 0.98, "charge": -1.09, "hydrogen_bonds_accepted": 2, "angle_from_the_leaving_atom": 115}, {"atoms": "Si2–O3", "group": "O(Si)", "length_ang": 1.662, "bond_order": 0.65, "charge": -1.03, "hydrogen_bonds_accepted": 0, "angle_from_the_leaving_atom": 108}, {"atoms": "Si2–O5", "group": "O(Si)", "length_ang": 1.652, "bond_order": 0.67, "charge": -1.03, "hydrogen_bonds_accepted": 0, "angle_from_the_leaving_atom": 104}]}, {"point": "saddle 1", "what": "Between the two ends of its descents, Si2–O10 forms and H12 moves from O10 to O1.", "unstable_mode_per_cm": "196i", "that_mode_mostly_changes": ["Si2–O10"], "free_energy_at_25_C_kJ_per_mol": {"ωB97M-V": 41.7, "PBE0-D3(BJ)": 48.0, "r²SCAN-D4": 38.1, "LC-ωPBE-D3(BJ)": 50.7, "ωB97M-V in C-PCM": 37.0}, "energy_without_thermal_terms_by_ωB97M-V_kJ_per_mol": -42.4, "centre": "Si2", "centre's_charge": 1.88, "centre's_neighbours": [{"atoms": "Si2–O7", "group": "OH, which leaves", "length_ang": 1.65, "bond_order": 0.73, "charge": -0.9, "hydrogen_bonds_accepted": 1}, {"atoms": "Si2–O1", "group": "OH", "length_ang": 1.651, "bond_order": 0.74, "charge": -0.91, "hydrogen_bonds_accepted": 0, "angle_from_the_leaving_atom": 120}, {"atoms": "Si2–O3", "group": "O(Si)", "length_ang": 1.644, "bond_order": 0.69, "charge": -1.01, "hydrogen_bonds_accepted": 0, "angle_from_the_leaving_atom": 116}, {"atoms": "Si2–O5", "group": "O(Si)", "length_ang": 1.673, "bond_order": 0.64, "charge": -1.03, "hydrogen_bonds_accepted": 0, "angle_from_the_leaving_atom": 99}, {"atoms": "Si2–O10", "group": "OH", "length_ang": 2.362, "bond_order": 0.21, "charge": -0.9, "hydrogen_bonds_accepted": 2, "angle_from_the_leaving_atom": 82}]}, {"point": "intermediate 1", "what": "an adduct", "molecules": "Si₃H₉O₅⁻ + 3 H₂O", "free_energy_at_25_C_kJ_per_mol": {"ωB97M-V": 6.1, "PBE0-D3(BJ)": 14.0, "r²SCAN-D4": 7.5, "LC-ωPBE-D3(BJ)": 13.9, "ωB97M-V in C-PCM": 2.3}, "energy_without_thermal_terms_by_ωB97M-V_kJ_per_mol": -85.5, "centre": "Si2", "centre's_charge": 1.85, "centre's_neighbours": [{"atoms": "Si2–O7", "group": "OH, which leaves", "length_ang": 1.772, "bond_order": 0.55, "charge": -0.9, "hydrogen_bonds_accepted": 1}, {"atoms": "Si2–O1", "group": "OH", "length_ang": 1.696, "bond_order": 0.66, "charge": -0.89, "hydrogen_bonds_accepted": 1, "angle_from_the_leaving_atom": 88}, {"atoms": "Si2–O3", "group": "O(Si)", "length_ang": 1.772, "bond_order": 0.53, "charge": -1.03, "hydrogen_bonds_accepted": 0, "angle_from_the_leaving_atom": 178}, {"atoms": "Si2–O5", "group": "O(Si)", "length_ang": 1.688, "bond_order": 0.65, "charge": -1.02, "hydrogen_bonds_accepted": 0, "angle_from_the_leaving_atom": 90}, {"atoms": "Si2–O11", "group": "OH", "length_ang": 1.7, "bond_order": 0.66, "charge": -0.89, "hydrogen_bonds_accepted": 1, "angle_from_the_leaving_atom": 92}]}, {"point": "saddle 2", "what": "Between the two ends of its descents, Si2–O7 breaks and H20 moves from O8 to O7.", "unstable_mode_per_cm": "169i", "that_mode_mostly_changes": ["Si2–O7"], "free_energy_at_25_C_kJ_per_mol": {"ωB97M-V": 39.4, "PBE0-D3(BJ)": 45.5, "r²SCAN-D4": 34.2, "LC-ωPBE-D3(BJ)": 49.8, "ωB97M-V in C-PCM": 35.6}, "energy_without_thermal_terms_by_ωB97M-V_kJ_per_mol": -45.6, "centre": "Si2", "centre's_charge": 1.89, "centre's_neighbours": [{"atoms": "Si2–O7", "group": "OH, which leaves", "length_ang": 2.428, "bond_order": 0.19, "charge": -0.9, "hydrogen_bonds_accepted": 2}, {"atoms": "Si2–O1", "group": "OH", "length_ang": 1.635, "bond_order": 0.77, "charge": -0.92, "hydrogen_bonds_accepted": 0, "angle_from_the_leaving_atom": 83}, {"atoms": "Si2–O3", "group": "O(Si)", "length_ang": 1.644, "bond_order": 0.68, "charge": -1.01, "hydrogen_bonds_accepted": 0, "angle_from_the_leaving_atom": 83}, {"atoms": "Si2–O5", "group": "O(Si)", "length_ang": 1.673, "bond_order": 0.64, "charge": -1.03, "hydrogen_bonds_accepted": 0, "angle_from_the_leaving_atom": 177}, {"atoms": "Si2–O8", "group": "OH", "length_ang": 1.653, "bond_order": 0.73, "charge": -0.92, "hydrogen_bonds_accepted": 0, "angle_from_the_leaving_atom": 79}]}, {"point": "the products' complex", "molecules": "Si₃H₇O₄⁻ + 4 H₂O", "free_energy_at_25_C_kJ_per_mol": {"ωB97M-V": -11.5, "PBE0-D3(BJ)": -12.6, "r²SCAN-D4": -17.6, "LC-ωPBE-D3(BJ)": -5.7, "ωB97M-V in C-PCM": -15.3}, "energy_without_thermal_terms_by_ωB97M-V_kJ_per_mol": -92.1, "centre": "Si2", "centre's_charge": 1.87, "centre's_neighbours": [{"atoms": "Si2–O7", "group": "OH₂, which leaves", "length_ang": 3.673, "bond_order": 0, "charge": -0.82, "hydrogen_bonds_accepted": 1}, {"atoms": "Si2–O1", "group": "OH", "length_ang": 1.65, "bond_order": 0.73, "charge": -0.95, "hydrogen_bonds_accepted": 0}, {"atoms": "Si2–O3", "group": "O(Si)", "length_ang": 1.653, "bond_order": 0.67, "charge": -1.03, "hydrogen_bonds_accepted": 0}, {"atoms": "Si2–O5", "group": "O(Si)", "length_ang": 1.657, "bond_order": 0.66, "charge": -1.03, "hydrogen_bonds_accepted": 0}, {"atoms": "Si2–O8", "group": "O", "length_ang": 1.583, "bond_order": 0.97, "charge": -1.09, "hydrogen_bonds_accepted": 2}]}], "barrier": {"at_25_C_kJ_per_mol": {"ωB97M-V": 56.0, "PBE0-D3(BJ)": 64.4, "r²SCAN-D4": 58.4, "LC-ωPBE-D3(BJ)": 59.3, "ωB97M-V in C-PCM": 53.4}, "range_over_the_methods_kJ_per_mol": 11.0, "that_range_as_percent_of_ωB97M-V's_barrier": 20, "by_ωB97M-V_it_runs": "from the reactants' complex to saddle 1", "its_parts_by_ωB97M-V_kJ_per_mol": {"energy_in_a_vacuum": 46.3, "the_continuum": 6.0, "zero_point_energy": -1.1, "thermal_enthalpy": -2.9, "minus_T_times_entropy": 7.7}, "the_same_rise_by_the_structures'_B3LYP-D4_kJ_per_mol": 72.4}, "rates": [{"celsius": 25, "barrier_by_ωB97M-V_kJ_per_mol": 56.0, "log10_of_the_rate_per_second_with_1_mol_per_L_of_etchant": {"ωB97M-V": 3.0, "PBE0-D3(BJ)": 1.5, "r²SCAN-D4": 2.6, "LC-ωPBE-D3(BJ)": 2.4, "ωB97M-V in C-PCM": 3.4}, "log10_of_the_dilute_rate_constant_from_the_separate_reactants_by_ωB97M-V_L_per_mol_s": 5.5}, {"celsius": 80, "barrier_by_ωB97M-V_kJ_per_mol": 57.0, "log10_of_the_rate_per_second_with_1_mol_per_L_of_etchant": {"ωB97M-V": 4.4, "PBE0-D3(BJ)": 3.2, "r²SCAN-D4": 4.1, "LC-ωPBE-D3(BJ)": 3.5, "ωB97M-V in C-PCM": 4.8}}], "starts_in_the_search": 8902, "series": ["Si–OH, with OH or OSiH₃ on the centre, in which what changes is the number of OSiH₃ groups on the centre", "Si(OSiH₃)₂(OH)–OH with each etchant"], "structures_ang": {"the separate cluster": ["O -2.441 0.734 0.450", "Si -0.810 0.674 0.385", "O -0.113 2.071 0.872", "O -0.294 0.429 -1.129", "Si 0.935 0.482 -2.228", "O -0.396 -0.566 1.340", "Si 0.429 -1.984 1.510", "H -2.897 1.464 0.005", "H -0.295 2.407 1.763", "H 0.892 1.777 -2.947", "H 2.237 0.339 -1.533", "H 0.745 -0.633 -3.183", "H 1.373 -1.848 2.644", "H 1.174 -2.278 0.263", "H -0.540 -3.069 1.789"], "the reactants' complex": ["O 0.517 0.321 1.520", "Si -0.797 0.023 0.691", "O -0.616 -1.335 -0.250", "Si -0.936 -1.889 -1.760", "O -2.118 -0.294 1.631", "Si -3.181 -1.503 1.954", "O -1.284 1.253 -0.295", "O 0.831 2.737 -1.176", "O 1.511 2.752 1.509", "O 2.744 -0.493 0.409", "O 2.383 0.605 -2.054", "H 2.750 -1.462 0.410", "H -2.338 -1.594 -2.151", "H -0.025 -1.262 -2.751", "H -0.723 -3.356 -1.769", "H -2.507 -2.620 2.662", "H -3.780 -2.026 0.701", "H -4.252 -0.954 2.819", "H -0.558 1.816 -0.670", "H 1.399 2.019 -1.545", "H 1.138 1.815 1.561", "H 2.456 2.661 1.698", "H 1.880 -0.229 0.862", "H 2.528 0.144 -1.186", "H 1.809 0.008 -2.559", "H 1.172 2.866 -0.259"], "saddle 1": ["O 1.295 -1.336 0.843", "Si 0.926 -0.036 -0.104", "O 0.984 1.464 0.566", "Si 0.020 2.605 1.250", "O 2.355 -0.014 -0.974", "Si 3.373 1.148 -1.513", "O -0.133 -0.216 -1.357", "O -0.965 -2.971 -1.590", "O -2.746 0.448 -0.631", "O -1.059 -0.263 1.156", "O -2.048 -2.683 0.967", "H 0.534 -1.543 1.410", "H -1.194 2.851 0.438", "H 0.819 3.854 1.311", "H -0.371 2.229 2.631", "H 2.642 2.216 -2.245", "H 4.121 1.776 -0.393", "H 4.344 0.515 -2.437", "H -1.078 0.008 -1.198", "H -0.587 -2.073 -1.663", "H -3.338 -0.306 -0.774", "H -2.213 0.213 0.204", "H -1.046 0.073 2.063", "H -1.666 -1.753 1.108", "H -1.366 -2.965 -0.689", "H -1.602 -3.243 1.620"], "intermediate 1": ["O 1.455 0.067 0.875", "Si 0.173 0.651 -0.069", "O 0.870 -0.134 -1.496", "Si 0.379 -1.169 -2.648", "O 0.265 2.154 -0.831", "Si 0.897 2.582 -2.287", "O -0.467 1.425 1.391", "O -0.804 -2.900 0.852", "O -1.478 0.134 3.496", "O 0.623 -1.621 2.936", "O -1.226 -0.297 -0.252", "H 2.052 -0.476 0.340", "H -0.895 -0.758 -3.298", "H 0.193 -2.552 -2.130", "H 1.424 -1.222 -3.706", "H 0.711 4.052 -2.404", "H 2.349 2.294 -2.383", "H 0.197 1.947 -3.432", "H -0.908 2.264 1.203", "H -0.302 -2.578 1.633", "H -2.330 -0.243 3.230", "H -1.158 0.642 2.696", "H 1.010 -1.022 2.257", "H -0.139 -1.097 3.275", "H -0.984 -2.075 0.356", "H -1.908 -0.068 0.396"], "saddle 2": ["O -0.096 -1.300 -0.948", "Si -0.789 -0.771 0.435", "O 0.221 -0.355 1.664", "Si 1.452 0.653 2.063", "O -1.344 -2.232 1.030", "Si -1.099 -3.124 2.380", "O -0.119 1.397 -0.431", "O -2.240 0.016 0.360", "O 0.739 0.051 -3.254", "O -1.383 1.766 -2.676", "O 2.152 1.775 -1.612", "H 0.200 -0.694 -1.663", "H 1.963 0.187 3.377", "H 0.997 2.056 2.214", "H 2.559 0.587 1.080", "H 0.324 -3.530 2.515", "H -1.494 -2.381 3.604", "H -1.934 -4.346 2.275", "H -0.286 2.112 0.199", "H -2.123 0.903 -0.017", "H 1.403 0.626 -2.807", "H -0.063 0.622 -3.271", "H -0.940 1.663 -1.763", "H -2.236 1.316 -2.596", "H 1.290 1.648 -1.076", "H 2.846 1.357 -1.083"], "the products' complex": ["O 1.288 0.406 -1.272", "Si -0.327 0.153 -1.047", "O -1.023 0.689 -2.447", "Si -1.932 1.944 -2.992", "O -0.857 1.210 0.113", "Si -0.454 2.363 1.202", "O 1.154 -3.178 -0.589", "O -0.714 -1.339 -0.683", "O -1.040 -1.743 1.886", "O 2.750 -1.148 0.429", "O 1.287 -0.609 2.717", "H 1.884 -0.104 -0.666", "H -3.290 1.908 -2.394", "H -2.044 1.822 -4.465", "H -1.296 3.243 -2.653", "H 1.019 2.522 1.290", "H -1.055 3.658 0.795", "H -0.986 1.989 2.535", "H 0.420 -2.490 -0.688", "H -0.967 -1.577 0.891", "H -1.819 -1.244 2.172", "H 0.415 -1.022 2.479", "H 2.293 -0.962 1.284", "H 1.392 -3.432 -1.492", "H 1.591 -1.093 3.499", "H 2.309 -1.966 0.096"]}, "run_times": ["search by a learned potential (OrbMol-v2) plus a model of solvation (26 atoms): 660 s on 32 vCPUs (AMD EPYC).", "convergence of saddles, with the descents to their ends, by B3LYP-D4 in C-PCM water, in PySCF, 2 runs (26 atoms): 621 to 1,023 s each on 8 vCPUs (AMD EPYC).", "relaxation of the lowest candidates by B3LYP-D4 in C-PCM water, in PySCF, 3 runs (26 atoms): 366 to 409 s each on 8 vCPUs (AMD EPYC).", "vibrations by B3LYP-D4 in C-PCM water, in PySCF, 6 runs (15 to 26 atoms): 145 to 962 s each on 16 vCPUs (AMD EPYC).", "search by a learned potential (OrbMol-v2) plus a model of solvation, 2 runs (11 to 15 atoms): 133 to 298 s each on 16 vCPUs (AMD EPYC).", "relaxation of the lowest candidates by B3LYP-D4 in C-PCM water, in PySCF, 3 runs (3 to 15 atoms): 17 to 315 s each on 4 vCPUs (AMD EPYC, Intel Xeon).", "vibrations by B3LYP-D4 in C-PCM water, in PySCF, 2 runs (3 to 11 atoms): 7 to 101 s each on 4 vCPUs (AMD EPYC).", "search by a learned potential (OrbMol-v2) plus a model of solvation (3 atoms): 10 s on 4 vCPUs (AMD EPYC).", "def2-TZVPD single points in PySCF, in four functionals in SMD water, and in ωB97M-V also in C-PCM and a vacuum, 8 runs (3 to 26 atoms): 18 to 1,188 s each on 4 vCPUs (AMD EPYC, Intel Xeon)."]}